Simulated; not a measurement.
{"formula": "Sc3PdSn3", "space_group": "C2/m", "property": "Bader charges", "method": {"name": "r²SCAN, with Bader's analysis of the density", "program": "our DFT code", "known_error": "In our tests on over 100 crystals, our DFT code's and VASP's mean charges of an element differed by 0.01 e in the median, and by about 0.3 e at most, in perchlorates, where our DFT code's match a calculation with all the electrons."}, "notes": ["Sites are numbered by element in the order of the structure's list, and are given only where an element's atoms differ by 0.05 e or more.", "A Bader charge is not an oxidation state: in a salt it's usually smaller, and in an alloy it also counts how the atoms share the space.", "Our own script averages the atoms' charges, and gives any maximum of the density on a bond between two like atoms of a non-metal or metalloid to those atoms.", "Electrons between the atoms, as in an electride, count as an atom's unless the density has a maximum there.", "The values leave out spin–orbit coupling."], "structure": {"cell": {"a": 10.714, "b": 4.321, "c": 14.16, "beta": 108.07}, "sites": [["Sc", "4i", 0.0301, 0, 0.3821], ["Sc", "4i", 0.0944, 0, 0.9226], ["Sc", "4i", 0.2236, 0, 0.2298], ["Pd", "4i", 0.2733, 0, 0.6155], ["Sn", "4i", 0.3617, 0, 0.4508], ["Sn", "4i", 0.3655, 0, 0.9239], ["Sn", "4i", 0.4956, 0, 0.7682]], "relaxed_in": "r²SCAN", "starting_structure": "a guess, made by putting other elements into a known structure and scaling its cell"}, "values": {"mean_charges_e": {"Sc": 1.49, "Pd": -1.22, "Sn": -1.08}, "charges_of_unlike_sites_e": {"Sc1": 1.53, "Sc2": 1.43, "Sc3": 1.5, "Sn1": -0.48, "Sn2": -1.47, "Sn3": -1.29}, "mean_basin_volumes_Å3": {"Sc": 13.0, "Pd": 23.8, "Sn": 31.0}}, "ground_state": {"method": "r²SCAN", "program": "our DFT code", "energy_above_hull_meV_per_atom": 48, "magnetic_order": "none"}, "run_times": {"this_property": ["Our DFT code, r²SCAN single point with Bader charges (14 atoms, 288 k-points): 13 s on 16 vCPUs (AMD EPYC)."]}}